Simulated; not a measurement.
{"formula": "LuMo2O7F", "space_group": "P2/c", "property": "Bader charges", "method": {"name": "r²SCAN, with Bader's analysis of the density", "program": "our DFT code", "known_error": "In our tests on over 100 crystals, our DFT code's and VASP's mean charges of an element differed by 0.01 e in the median, and by about 0.3 e at most, in perchlorates, where our DFT code's match a calculation with all the electrons."}, "notes": ["Sites are numbered by element in the order of the structure's list, and are given only where an element's atoms differ by 0.05 e or more.", "A Bader charge is not an oxidation state: in a salt it's usually smaller, and in an alloy it also counts how the atoms share the space.", "Our own script averages the atoms' charges, and gives any maximum of the density on a bond between two like atoms of a non-metal or metalloid to those atoms.", "The remaining notes are on the crystal's structure and ground state.", "In a wide-gap oxide of Ti, V, Nb, Ta, Mo or W, the gap in r²SCAN is typically 0 to 15% below the measured edge of absorption, by our tests."], "structure": {"cell": {"a": 4.217, "b": 6.488, "c": 11.307, "beta": 90.44}, "sites": [["Lu", "2e", 0, 0.2064, 0.25], ["Mo", "4g", 0.0981, 0.3263, 0.5938], ["O", "2e", 0, 0.5613, 0.25], ["O", "4g", 0.0007, 0.3488, 0.0664], ["O", "4g", 0.0173, 0.071, 0.6294], ["O", "4g", 0.4979, 0.3392, 0.9033], ["F", "2f", 0.5, 0.206, 0.25]], "relaxed_in": "r²SCAN", "starting_structure": "a guess, made by putting other elements into another crystal's structure, and relaxing or resizing it with learned potentials"}, "values": {"mean_charges_e": {"Lu": 2.34, "Mo": 2.82, "O": -1.03, "F": -0.79}, "charges_of_unlike_sites_e": {"O1": -1.16, "O2": -1.14, "O3": -0.98, "O4": -0.89}, "mean_basin_volumes_Å3": {"Lu": 11.5, "Mo": 9.4, "O": 14.9, "F": 16.8}}, "ground_state": {"method": "r²SCAN", "program": "our DFT code", "energy_above_hull_meV_per_atom": 0, "magnetic_order": "none"}, "notes_on_the_results": {"notes": ["The basins leave out 2% of the cell, where the density is under 0.001 electrons per bohr³."]}, "run_times": {"this_property": ["Our DFT code, r²SCAN single point with Bader charges (22 atoms, 120 k-points): 18 s on 16 vCPUs (Intel Xeon)."]}}